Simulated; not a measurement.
{"title": "Ordered monolayers of R–PO(OH)₂ (R = 1H,1H,2H,2H-perfluorodecyl) on bare WC(0001), ending in W", "method": "Plane-wave PAW DFT in VASP 6.6.1, at 0 K with no vibrations. rev-vdW-DF2 relaxed the structures, and r²SCAN+rVV10, optB88-vdW and BEEF-vdW are single points on those. The three vdW-DFs use VASP's recommended PAW datasets at 500 eV, and r²SCAN+rVV10 harder ones at 600 eV. The single points have real-space projectors, a dipole correction and on a metal a finer mesh of k-points than the relaxations. Smearing is Gaussian, of 0.15 eV on a metal and otherwise 0.03, and energies are extrapolated to none. At each density, rigid molecules with extended chains were packed from random starts, the learned potential PET-MAD-S with D3 relaxed and varied the best of those, and DFT relaxed the lowest few. The free molecule is the lowest of up to four conformers, with its chain extended. A second search on the potential began from the lowest arrangements of the heads and their protons that it had found with ethyl tails.", "known_errors": "This kind of calculation missed our marks against measured monolayers, each of which was compared at its measured density, or else at the one with the lowest energy per molecule. For 33 layers the change of work function was off by 0.5 to 0.6 eV (69 to 87%, by the functional), mostly too negative, which is about as poor as guessing one value. Only 8 of those were measured from a clean face, and there rev-vdW-DF2 was off by 0.4 eV (56%). The tilts of 22 were off by 23° (109%), mostly too large. The thicknesses of 13 were off by 18%, and the densities of 18 by 19%, both mostly too small. The energies are unchecked. A second, harder search of 55 random layers found a packing over 0.1 eV lower for 3 of them, by up to 0.3 eV (16%). It moved their changes of work function, which depend strongly on the packing, by about 0.14 eV (12%) on average, and by up to 1.6 eV. Finer k-points moved 16 layers' energies by at most 0.02 eV (0.3% on average). The layer is a perfect crystal with at most three molecules in its cell, on a flat face. So small a cell can space the heads unevenly, which overstates a layer's crowding. A real layer has disordered chains, domains and pinholes, and may rebuild the face, as thiolates do on Cu, Ag and Au by binding adatoms. The search started from the stated form of the head, with acidic protons free to move, so another form may be lower. No barrier to forming the layer, or to its falling apart, was calculated. The energies leave out the entropy that a gas loses on binding, and any solvent, so they don't by themselves say which density forms. ", "face": {"name": "bare WC(0001), ending in W", "made": "The slab was cut from the bulk crystal, with 7 atomic layers, and W outermost on both sides. The lowest 3 are held at the bulk's places. It keeps the lattice constants of r²SCAN+rVV10, and was relaxed again in each layer's own cell."}, "molecule": {"formula": "C₁₀H₆F₁₇O₃P", "smiles": "OP(=O)(O)CCC(F)(F)C(F)(F)C(F)(F)C(F)(F)C(F)(F)C(F)(F)C(F)(F)C(F)(F)F", "R": "1H,1H,2H,2H-perfluorodecyl"}, "equation": "R–PO(OH)₂ → RPO₃H* + ½ H₂", "notation": "* marks what is on the face, and a negative energy is downhill from the clean face and the gas. A tilt is from the face's normal, and the thickness runs from the clean face's highest atom to each molecule's highest, both other than H, and is averaged over the cell's molecules. The change of work function is that of the vacuum level over the face, against that under the slab.", "layers": [{"molecules_per_nm²": 3.42, "area_per_molecule_Å²": 29.3, "molecules_in_the_cell": 1, "k_points": "7×8", "energy_of_the_equation_per_molecule_eV": {"rev-vdW-DF2": -3.34, "r²SCAN+rVV10": -3.58, "optB88-vdW": -3.95, "BEEF-vdW": -3.05}, "energy_per_area_in_rev-vdW-DF2_eV_per_nm²": -11.4, "change_of_work_function_eV": {"rev-vdW-DF2": -0.72, "r²SCAN+rVV10": -0.89, "optB88-vdW": -0.69, "BEEF-vdW": -0.6}, "work_function_of_the_clean_slab_eV": {"rev-vdW-DF2": 5.12, "r²SCAN+rVV10": 5.14, "optB88-vdW": 5.07, "BEEF-vdW": 5.09}, "tilt_of_each_tail_degrees": [36], "thickness_Å": 15.0, "gauche_bonds_within_the_cell's_tails": 0, "each_molecule's_bonds_to_the_face_Å": ["O–W 2.19, O–W 2.22, O–W 2.38"], "packings_relaxed_with_the_potential": 236, "DFT's_other_packings_above_it_eV_per_molecule": [0.01]}, {"molecules_per_nm²": 2.73, "area_per_molecule_Å²": 36.6, "molecules_in_the_cell": 1, "k_points": "6×9", "energy_of_the_equation_per_molecule_eV": {"rev-vdW-DF2": -3.24, "r²SCAN+rVV10": -3.38, "optB88-vdW": -3.78, "BEEF-vdW": -2.96}, "energy_per_area_in_rev-vdW-DF2_eV_per_nm²": -8.8, "change_of_work_function_eV": {"rev-vdW-DF2": -0.55, "r²SCAN+rVV10": -0.78, "optB88-vdW": -0.54, "BEEF-vdW": -0.47}, "work_function_of_the_clean_slab_eV": {"rev-vdW-DF2": 5.11, "r²SCAN+rVV10": 5.15, "optB88-vdW": 5.08, "BEEF-vdW": 5.09}, "tilt_of_each_tail_degrees": [48], "thickness_Å": 13.2, "gauche_bonds_within_the_cell's_tails": 0, "each_molecule's_bonds_to_the_face_Å": ["O–W 2.15, O–W 2.21, O–W 2.45"], "packings_relaxed_with_the_potential": 236, "DFT's_other_packings_above_it_eV_per_molecule": [0.09, 0.19, 0.22]}, {"molecules_per_nm²": 2.28, "area_per_molecule_Å²": 43.9, "molecules_in_the_cell": 1, "k_points": "5×8", "energy_of_the_equation_per_molecule_eV": {"rev-vdW-DF2": -3.15, "r²SCAN+rVV10": -3.33, "optB88-vdW": -3.7, "BEEF-vdW": -2.71}, "energy_per_area_in_rev-vdW-DF2_eV_per_nm²": -7.2, "change_of_work_function_eV": {"rev-vdW-DF2": -1.69, "r²SCAN+rVV10": -1.86, "optB88-vdW": -1.66, "BEEF-vdW": -1.61}, "work_function_of_the_clean_slab_eV": {"rev-vdW-DF2": 5.13, "r²SCAN+rVV10": 5.15, "optB88-vdW": 5.1, "BEEF-vdW": 5.11}, "tilt_of_each_tail_degrees": [58], "thickness_Å": 11.2, "gauche_bonds_within_the_cell's_tails": 1, "each_molecule's_bonds_to_the_face_Å": ["O–W 2.14, O–W 2.22, O–W 2.43"], "packings_relaxed_with_the_potential": 236, "DFT's_other_packings_above_it_eV_per_molecule": [0.04, 0.17]}], "between_the_densities": {"molecules_per_nm²_with_the_lowest_energy_per_molecule": {"rev-vdW-DF2": 3.42, "r²SCAN+rVV10": 3.42, "optB88-vdW": 3.42, "BEEF-vdW": 3.42}, "one_density_is_within_0.05_eV_of_the_lowest_in_every_method": true, "energy_of_each_added_molecule_eV": {"from 2.28 to 2.73 per nm²": {"rev-vdW-DF2": -3.7, "r²SCAN+rVV10": -3.6, "optB88-vdW": -4.2, "BEEF-vdW": -4.2}, "from 2.73 to 3.42 per nm²": {"rev-vdW-DF2": -3.7, "r²SCAN+rVV10": -4.4, "optB88-vdW": -4.6, "BEEF-vdW": -3.4}}, "note": "An added molecule's energy is a small difference between two layers, which magnifies their errors several times."}, "structure_of_one_layer": {"molecules_per_nm²": 3.42, "cell_Å": [[-5.035, -2.907, 0.0], [2.518, -4.361, 0.0], [0.0, 0.0, 42.0]], "atoms_Å": ["W -2.52 -4.36 1.00 held", "C -0.84 -4.36 2.42 held", "W -2.52 -4.36 3.83 held", "C -0.84 -4.36 5.26", "W -2.52 -4.36 6.69", "C -0.85 -4.37 8.13", "W -2.54 -4.37 9.54", "W 0.00 -2.91 1.00 held", "C 1.68 -2.91 2.42 held", "W 0.00 -2.91 3.83 held", "C 1.68 -2.91 5.26", "W -0.00 -2.91 6.69", "C 1.67 -2.89 8.12", "W 0.01 -2.91 9.51", "W -2.52 -1.45 1.00 held", "C -0.84 -1.45 2.42 held", "W -2.52 -1.45 3.83 held", "C -0.84 -1.45 5.26", "W -2.52 -1.45 6.68", "C -0.85 -1.46 8.12", "W -2.51 -1.44 9.52", "W 0.00 0.00 1.00 held", "C -3.36 -2.91 2.42 held", "W 0.00 0.00 3.83 held", "C -3.36 -2.91 5.26", "W 0.00 -0.00 6.68", "C -3.34 -2.91 8.12", "W 0.00 -0.00 9.45", "O -2.57 -4.16 11.72", "P -1.85 -2.92 12.23", "O -2.32 -1.54 11.74", "O -0.25 -3.06 11.87", "C -1.93 -2.88 14.02", "C -3.39 -2.99 14.50", "C -3.49 -2.56 15.95", "F -3.23 -1.20 16.04", "F -2.53 -3.21 16.70", "C -4.88 -2.84 16.60", "F -5.81 -2.12 15.89", "F -5.15 -4.17 16.44", "C -5.00 -2.48 18.13", "F -4.75 -1.15 18.27", "F -4.06 -3.20 18.80", "C -6.40 -2.79 18.78", "F -7.35 -2.07 18.12", "F -6.66 -4.12 18.62", "C -6.49 -2.45 20.32", "F -5.53 -3.17 20.97", "F -6.23 -1.12 20.47", "C -7.88 -2.76 20.98", "F -8.16 -4.09 20.82", "F -8.84 -2.03 20.34", "C -7.96 -2.43 22.51", "F -7.03 -3.17 23.18", "F -7.70 -1.10 22.70", "C -9.35 -2.73 23.18", "F -10.34 -2.04 22.58", "F -9.63 -4.05 23.12", "F -9.28 -2.35 24.47", "H 0.04 -4.02 11.96", "H -1.48 -1.93 14.35", "H -1.32 -3.70 14.44", "H -3.75 -4.03 14.39", "H -4.06 -2.34 13.91"]}, "run_times": ["rev-vdW-DF2 relaxation of a molecule in VASP, with the learned potential PET-MAD-S choosing the steps, 3 runs (37 atoms): 749 to 2,086 s each on 32 vCPUs (AMD EPYC).", "single points of a molecule in VASP, in rev-vdW-DF2, optB88-vdW, BEEF-vdW (37 atoms): 1,159 s on 32 vCPUs (AMD EPYC).", "single points of a molecule in VASP, in r²SCAN+rVV10 (37 atoms): 684 s on 32 vCPUs (AMD EPYC).", "rev-vdW-DF2 relaxation of a molecule in VASP, with the learned potential PET-MAD-S choosing the steps (2 atoms): 160 s on 8 vCPUs (AMD EPYC).", "single points of a molecule in VASP, in rev-vdW-DF2, optB88-vdW, BEEF-vdW (2 atoms): 206 s on 8 vCPUs (AMD EPYC).", "single points of a molecule in VASP, in r²SCAN+rVV10 (2 atoms): 183 s on 8 vCPUs (AMD EPYC).", "search over packings with the learned potential PET-MAD-S and D3, 18 runs (40 to 78 atoms): 129 to 647 s each on 16 vCPUs (AMD EPYC, Intel Xeon).", "rev-vdW-DF2 relaxation in VASP, with the learned potential PET-MAD-S choosing the steps, 11 runs (64 to 78 atoms): 1,263 to 13,042 s each on 32 vCPUs (AMD EPYC, Intel Xeon).", "rev-vdW-DF2 relaxation in VASP, with the learned potential PET-MAD-S choosing the steps, 8 runs (28 to 42 atoms): 1,167 to 2,817 s each on 16 vCPUs (AMD EPYC, Intel Xeon).", "single points in VASP, in rev-vdW-DF2, optB88-vdW, BEEF-vdW, 3 runs (64 to 78 atoms): 2,903 to 4,119 s each on 32 vCPUs (AMD EPYC, Intel Xeon).", "single points in VASP, in r²SCAN+rVV10, 6 runs (28 to 78 atoms): 1,777 to 7,455 s each on 32 vCPUs (AMD EPYC, Intel Xeon).", "single points in VASP, in rev-vdW-DF2, with spin, 3 runs (64 to 78 atoms): 754 to 1,223 s each on 32 vCPUs (AMD EPYC, Intel Xeon).", "single points in VASP, in rev-vdW-DF2, optB88-vdW, BEEF-vdW, 3 runs (28 to 42 atoms): 2,764 to 6,895 s each on 16 vCPUs (AMD EPYC)."]}